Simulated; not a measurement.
{"material": "P6₃/mmc NiSb(10-10) on Pnma NdRhO₃(100)", "family": "metals on semiconductors and insulators", "design": {"substrate": "NdRhO3", "film": "NiSb", "fit": 1}, "method": "One abrupt interface between two stoichiometric slabs in vacuum, at 0 K, with the film strained to the substrate. Indices are on the axes of each space group's standard setting. Each crystal was relaxed beforehand in r²SCAN+rVV10 in VASP. The learned potential PET-MAD ranked its faces and endings, and with D3 chose the arrangement, and but for magnetic metals and some other magnets set the film's thinning and inner displacements and each slab's far face, which DFT holds as they are. r²SCAN+rVV10 in our DFT code (PAW, 480 eV, dipole correction) relaxed up to 6 Å on each side of the interface, and the same atoms of each slab alone, for up to three pairs of endings. The values are those of the pair with the highest work of separation less the cost of its two cuts, which is the potential's less what the bare slabs gain in DFT. Band edges are those of the unstrained bulk crystals in HSE06, plus any spin–orbit shift from r²SCAN in VASP, lined up by the atoms' potentials in each slab's middle, and followed to the interface along any field there.", "check_against_measurements": {"summary": "The barriers were compared with published measurements on 249 pairs, whatever face was measured and with a pair's two barriers related by its measured gap, and were 0.45 eV off for electrons and 0.53 for holes (root mean square), with the largest misses on wide gaps. Their differences between two substrates under one metal beat predicting none, though for electrons only narrowly without the gaps of over 5 eV, but those between two metals on one substrate didn't: they were 0.44 eV off against 0.38, though 70% of those measured at 0.2 eV or more had the right sign. The works were compared with those of 62 pairs, mostly from liquid drops on ceramics or glass and then raised by 28% (the median by which the solid metals' calculated surface energies exceed their liquids' measured surface tensions), and were 0.76 J/m² too high on average, most of all on nitrides, SiC and diamond, and their differences were worse than predicting none (1.04 against 0.54 J/m²). The dipole is unchecked. Where two metals' barriers were calculated to differ by 0.65 eV or more, the measured difference was typically a third of that, so a ranking of metals is the calculation's, and may not hold in real contacts. The 25 electron barriers that were calculated at 0.6 eV or less, with 1.5 eV or more for holes, were 0.5 eV too low on average. About a fifth of the library was added after this comparison: most of its magnets, ordered alloys and semimetals, every crystal of over 24 atoms, and those with Pr, Nd or a noble gas. Eleven electron barriers with those metals, seven of them Cr's, were then 0.77 eV off, or 0.43 without Cr on BN, which was 2.2 eV too low. Three more were stopped unfinished.", "properties": {"electron barrier": {"bar": "missed, with an error in a change of substrate of 0.63 eV, against a bar of 0.40 and 1.31 for predicting no change", "least_change_taken_as_resolved": "0.65 eV"}, "hole barrier": {"bar": "missed, with an error in a change of substrate of 0.80 eV, against a bar of 0.40 and 1.71 for predicting no change", "least_change_taken_as_resolved": "0.8 eV"}}, "failed": {"a barrier's change between two metals on one substrate": "an error of 0.44 eV, against a bar of 0.40 and 0.38 for predicting no change", "work of separation": "an error in a change of 1.04 J/m², against a bar of 0.45 and 0.54 for predicting no change"}}, "known_limit": "Against measurements of liquid metals on crystals with a gap, this method's works of separation did worse than predicting no change. They are those of ideal, clean faces, and can be many times the measured ones, above all on diamond, SiC and nitrides.", "warnings": ["The 4f electrons of Nd are held in the core, as for a trivalent atom, by pslibrary's PAW files with an added f projector that was set by agreement with VASP.", "In real NdRhO₃, 4f levels can lie inside this gap, which may then be narrower, and neither code has them.", "Nothing tests how far the two crystals would react in time, or whether this interface could be grown. Other faces, endings or oxygen contents can give very different values."], "caution": "Some of these results are doubtful; see the notes after them.", "substrate": {"formula": "NdRhO3", "space_group": "Pnma", "lattice_lengths_A": [5.823, 7.769, 5.342], "face": "(100)", "cells_in_the_ending": 1, "outer_planes_before_relaxing": "O₂, NdO at 0.8 Å, Rh₂O at 1.2 Å, Nd at 1.6 Å", "on_the_relaxed_bare_face": "each element's outermost atom lies at a depth of 0.0 Å for O, 0.6 Å for Nd and 1.1 Å for Rh", "hse06_gap_eV": 2.26, "r2scan_rvv10_gap_without_spin_orbit_coupling_eV": 0.92, "spin_orbit_coupling_included": true, "bare_ionisation_energy_eV": 5.63, "bare_electron_affinity_eV": 3.37}, "film": {"formula": "NiSb", "space_group": "P6_3/mmc", "lattice_lengths_A": [3.915, 3.915, 5.102], "face": "(10-10)", "cells_in_the_ending": 1, "outer_planes_before_relaxing": "Sb, Ni₂ at 1.1 Å, Sb at 2.3 Å", "on_the_relaxed_bare_face": "each element's outermost atom lies at a depth of 0.0 Å for Sb and 1.2 Å for Ni", "note": "The lattice lengths are the unstrained crystal's, and the bare levels the strained film's.", "bare_work_function_eV": 4.8}, "fit": "2 cells of NiSb(10-10) on 1 of NdRhO₃(100), with [0001] along [001], in 41.5 Å² and 112 atoms; the film is strained by +4.7% and −0.8% in the plane and −1.7% along its normal", "values": {"electron_barrier_eV": 1.25, "hole_barrier_eV": 1.01, "work_of_separation_J_per_m2": 1.64, "shortest_distance_across_A": 2.14, "interface_dipole_eV": 0.19}, "standard_errors": {}, "definitions": {"electron_barrier_eV": "The substrate's conduction edge less the Fermi level.", "hole_barrier_eV": "The Fermi level less the substrate's valence edge.", "work_of_separation_J_per_m2": "The energy to part the interface into two relaxed slabs, with the film still strained.", "shortest_distance_across_A": "The shortest distance between an atom of the substrate and one of the film.", "interface_dipole_eV": "How far joining raises the film's levels against the substrate's, from where a common vacuum level puts them."}, "search": ["the learned potential PET-MAD, with D3's dispersion, relaxed 32 placings of 2 pairs of endings, and has a work of separation of 1.81 J/m² for this one", "NdRhO₃ ends, before relaxing and in one cell of its face, in O₂, NdO at 0.8 Å, Rh₂O at 1.2 Å, Nd at 1.6 Å", "NiSb ends, before relaxing and in one cell of its face, in Sb, Ni₂ at 1.1 Å, Sb at 2.3 Å", "the potential has no spin, and was given La in place of Nd"], "other_endings": ["in the same DFT with NdRhO₃ ending in O, O at 0.6 Å, NdO at 1.4 Å, Rh₂O at 1.8 Å (the cut goes through a plane of O₂, and leaves it partly filled, with O), which ranks 0.17 J/m² behind: electron barrier 1.13 eV, hole barrier 1.13 eV, dipole −0.42 eV and work of separation 1.62 J/m², with a bare ionisation energy of 6.36 eV for NdRhO₃ and Sb–O nearest across (its joined cell's furthest atom, of Sb, moved 0.32 Å; less sure, for a rearranged bare slab)"], "bonding": "shortest distance across 2.14 Å (Sb–O, the film's atom first); contacts within 1.17 times their covalent radii and 0.7 Å of both atoms' shortest: Sb–O 4.8 per nm² at 2.14 Å, Sb–Rh 4.8 per nm² at 2.55 Å, Ni–Nd 4.8 per nm² at 3.45–3.49 Å", "structure": {"cell_A": [[5.342, 0.0, 0.0], [0.0, 7.769, 0.0], [0.0, 0.0, 50.4]], "symbols": "O O Nd O Rh Rh O Nd O O O O Nd O Rh Rh O Nd O O O O Nd O Rh Rh O Nd O O O O Nd O Rh Rh O Nd O O O O Nd O Rh Rh O Nd O O O O Nd O Rh Rh O Nd O O O O Nd O Rh Rh O Nd O O O O Nd O Rh Rh O Nd O O Sb Ni Ni Sb Sb Ni Ni Sb Sb Ni Ni Sb Sb Ni Ni Sb Sb Ni Ni Sb Sb Ni Ni Sb Sb Ni Ni Sb Sb Ni Ni Sb", "substrate_atoms": 80, "positions_from_the_learned_potential_A": [[4.45, 3.74, 7.12], [4.45, 0.14, 7.11], [0.07, 5.82, 7.7], [2.32, 1.94, 7.94], [2.85, 0.08, 8.23], [2.84, 3.8, 8.23], [3.18, 5.82, 8.27], [5.3, 1.94, 8.37], [1.02, 4.24, 9.31], [1.03, 7.4, 9.31], [3.64, 3.56, 10.05], [3.65, 0.32, 10.04], [2.53, 5.83, 10.66], [0.54, 1.94, 10.77], [0.02, 0.0, 11.07], [0.02, 3.87, 11.07], [4.81, 5.82, 11.26], [2.77, 1.94, 11.55], [1.68, 4.29, 12.28], [1.68, 7.36, 12.28], [4.36, 3.48, 12.91], [4.36, 0.41, 12.91], [0.13, 5.83, 13.6], [2.08, 1.94, 13.85], [2.67, 0.0, 14.05], [2.67, 3.88, 14.05], [3.26, 5.83, 14.24], [5.21, 1.94, 14.49], [0.99, 4.29, 15.19], [0.99, 7.36, 15.19], [3.66, 3.48, 15.82], [3.66, 0.41, 15.82], [2.54, 5.83, 16.51], [0.59, 1.94, 16.76], [0.0, 0.0, 16.96], [0.0, 3.88, 16.96], [4.76, 5.83, 17.15], [2.81, 1.94, 17.4], [1.68, 4.29, 18.1], [1.68, 7.36, 18.1], [4.36, 3.48, 18.73], [4.36, 0.41, 18.73], [0.13, 5.83, 19.42], [2.08, 1.94, 19.68], [2.67, 0.0, 19.87], [2.67, 3.88, 19.87], [3.26, 5.83, 20.06], [5.21, 1.94, 20.32], [0.99, 4.29, 21.01], [0.99, 7.36, 21.01], [3.66, 3.48, 21.64], [3.66, 0.41, 21.64], [2.54, 5.83, 22.34], [0.59, 1.94, 22.59], [0.0, 0.0, 22.78], [0.0, 3.88, 22.78], [4.76, 5.83, 22.98], [2.81, 1.94, 23.23], [1.68, 4.29, 23.92], [1.68, 7.36, 23.92], [4.35, 3.5, 24.56], [4.36, 0.38, 24.56], [0.03, 5.83, 25.36], [2.07, 1.94, 25.53], [2.63, 0.01, 25.71], [2.63, 3.88, 25.71], [3.11, 5.83, 25.95], [5.17, 1.94, 26.21], [0.98, 4.2, 26.8], [0.98, 7.45, 26.8], [3.52, 3.46, 27.57], [3.53, 0.42, 27.57], [2.42, 5.82, 28.29], [0.44, 1.94, 28.6], [5.21, 7.75, 28.7], [5.21, 3.9, 28.7], [4.71, 5.82, 28.42], [2.69, 1.94, 29.19], [1.56, 4.12, 29.86], [1.56, 7.53, 29.86], [2.62, 5.81, 43.29], [1.34, 7.76, 42.14], [3.9, 7.76, 42.14], [5.29, 1.93, 41.27], [2.62, 7.76, 39.97], [1.27, 1.93, 38.94], [3.97, 1.93, 38.94], [5.29, 7.76, 37.84], [2.62, 5.82, 36.72], [1.3, 7.76, 35.62], [3.94, 7.76, 35.62], [5.28, 1.93, 34.59], [2.63, 7.76, 33.35], [1.24, 5.82, 32.46], [4.04, 5.82, 32.39], [5.3, 7.74, 31.25], [2.62, 1.93, 43.29], [1.34, 3.87, 42.14], [3.9, 3.87, 42.14], [5.29, 5.81, 41.27], [2.62, 3.87, 39.97], [1.27, 5.82, 38.94], [3.97, 5.82, 38.94], [5.29, 3.88, 37.84], [2.62, 1.93, 36.72], [1.3, 3.87, 35.62], [3.94, 3.88, 35.62], [5.29, 5.82, 34.61], [2.63, 3.88, 33.35], [1.24, 1.93, 32.42], [4.0, 1.93, 32.37], [5.3, 3.89, 31.25]], "relaxed_positions_A": [[4.45, 3.74, 7.12], [4.45, 0.14, 7.11], [0.07, 5.82, 7.7], [2.32, 1.94, 7.94], [2.85, 0.08, 8.23], [2.84, 3.8, 8.23], [3.18, 5.82, 8.27], [5.3, 1.94, 8.37], [1.02, 4.24, 9.31], [1.03, 7.4, 9.31], [3.64, 3.56, 10.05], [3.65, 0.32, 10.04], [2.53, 5.83, 10.66], [0.54, 1.94, 10.77], [0.02, 0.0, 11.07], [0.02, 3.87, 11.07], [4.81, 5.82, 11.26], [2.77, 1.94, 11.55], [1.68, 4.29, 12.28], [1.68, 7.36, 12.28], [4.36, 3.48, 12.91], [4.36, 0.41, 12.91], [0.13, 5.83, 13.6], [2.08, 1.94, 13.85], [2.67, 0.0, 14.05], [2.67, 3.88, 14.05], [3.26, 5.83, 14.24], [5.21, 1.94, 14.49], [0.99, 4.29, 15.19], [0.99, 7.36, 15.19], [3.66, 3.48, 15.82], [3.66, 0.41, 15.82], [2.54, 5.83, 16.51], [0.59, 1.94, 16.76], [0.0, 0.0, 16.96], [0.0, 3.88, 16.96], [4.76, 5.83, 17.15], [2.81, 1.94, 17.4], [1.68, 4.29, 18.1], [1.68, 7.36, 18.1], [4.36, 3.48, 18.73], [4.36, 0.41, 18.73], [0.13, 5.83, 19.42], [2.08, 1.94, 19.68], [2.67, 0.0, 19.87], [2.67, 3.88, 19.87], [3.26, 5.83, 20.06], [5.21, 1.94, 20.32], [0.99, 4.29, 21.01], [0.99, 7.36, 21.01], [3.66, 3.48, 21.64], [3.66, 0.41, 21.64], [2.54, 5.83, 22.34], [0.59, 1.94, 22.59], [0.0, 0.0, 22.78], [0.0, 3.88, 22.78], [4.76, 5.83, 22.98], [2.81, 1.94, 23.23], [1.68, 4.29, 23.92], [1.68, 7.36, 23.92], [4.34, 3.48, 24.55], [4.34, 0.41, 24.55], [0.07, 5.83, 25.25], [2.04, 1.94, 25.48], [2.63, 0.01, 25.69], [2.63, 3.87, 25.69], [3.19, 5.83, 25.94], [5.17, 1.94, 26.16], [0.95, 4.26, 26.76], [0.95, 7.39, 26.76], [3.56, 3.45, 27.52], [3.56, 0.43, 27.52], [2.45, 5.82, 28.2], [0.56, 1.94, 28.44], [5.3, 7.74, 28.6], [5.3, 3.91, 28.6], [4.7, 5.82, 28.61], [2.75, 1.94, 29.12], [1.66, 4.12, 29.76], [1.66, 7.53, 29.76], [2.7, 5.82, 43.22], [1.42, 7.76, 42.07], [3.98, 7.76, 42.07], [5.37, 1.93, 41.21], [2.7, 7.76, 39.9], [1.35, 1.94, 38.88], [4.05, 1.94, 38.88], [5.37, 7.76, 37.77], [2.7, 5.82, 36.65], [1.38, 7.76, 35.53], [4.02, 7.76, 35.55], [5.37, 1.94, 34.5], [2.72, 7.76, 33.22], [1.32, 5.82, 32.35], [4.12, 5.82, 32.3], [5.4, 7.77, 31.15], [2.7, 1.93, 43.22], [1.42, 3.87, 42.07], [3.98, 3.88, 42.07], [5.37, 5.82, 41.21], [2.7, 3.88, 39.9], [1.35, 5.82, 38.88], [4.05, 5.82, 38.88], [5.37, 3.88, 37.77], [2.7, 1.94, 36.65], [1.38, 3.88, 35.53], [4.02, 3.88, 35.55], [5.37, 5.82, 34.51], [2.72, 3.88, 33.22], [1.34, 1.94, 32.31], [4.08, 1.94, 32.3], [5.4, 3.88, 31.15]], "largest_force_eV_per_A": 0.062}, "notes_on_the_results": {"warnings": ["The slab of NdRhO₃ carries a field, by which its levels are put 0.17 eV higher at the interface than in its middle. The values are less sure for that.", "Alone, the slab of NdRhO₃ has states deep in its gap, as a face that isn't fully reconstructed does. Its bare levels, the dipole and the work may therefore be far from a real surface's, and so may the line-up where the crystals hardly bond."]}, "run_times": ["structure search with the learned potential PET-MAD and D3 (112 atoms): 309 s on 16 vCPUs (AMD EPYC).", "r²SCAN+rVV10 potentials and edges of a bulk crystal in our DFT code (20 atoms): 7 s on 16 vCPUs (AMD EPYC).", "HSE06 band edges of a bulk crystal in our DFT code (20 atoms): 101 s on 60 vCPUs (Intel Xeon).", "r²SCAN+rVV10 relaxation of a slab in our DFT code, 5 runs (32 to 112 atoms): 31 to 739 s each on 16 vCPUs (AMD EPYC, Intel Xeon).", "r²SCAN+rVV10 single point of a slab in our DFT code, 5 runs (32 to 112 atoms): 62 to 320 s each on 16 vCPUs (AMD EPYC, Intel Xeon)."]}